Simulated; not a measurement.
{"formula": "Sc2ZnAl3", "space_group": "R-3m", "property": "magnetic ground state among collinear orders", "method": {"name": "r²SCAN", "program": "dft", "known_error": "On metals with no moment on V to Ni or in an f shell in our tests, it told rightly whether a magnet has a net moment or is an antiferromagnet in 4 of 7, gave moments to 7 of 18 that have no magnetic order, and made weak magnets' moments several times too large. Its competing phases and elements may have used any of our builds. Put on one zero, their energies agreed within 0.13 meV per atom in nine of ten, but about one magnetic run in fifty ended in another state."}, "notes": ["The moments are spins alone, and a site's is that within a sphere whose radius is about 0.4 of its atom's shortest bond.", "The polarisation is averaged over about 0.1 eV."], "caution": "Some of these results are doubtful; see the notes after them.", "structure": {"cell": {"a": 5.347, "c": 12.776}, "sites": [["Sc", "6c", 0, 0, 0.3757], ["Zn", "3a", 0, 0, 0], ["Al", "9d", 0.5, 0, 0.5]], "relaxed_in": "r²SCAN", "starting_structure": "a guess, made by putting other elements into another crystal's structure, and relaxing or resizing it with learned potentials"}, "values": {"magnetic_order": "ferromagnetic", "kind_of_order_is_decided_in_this_method": false, "net_moment_μB_per_formula_unit": 0.42, "magnetisation_T": 0.047, "site_moments_μB": {"Sc": 0.12}, "spin_polarisation_at_fermi_level_percent": 8, "list_of_orders": [{"order": "parallel spins", "energy_meV_per_magnetic_atom": 0}, {"order": "no moments", "energy_meV_per_magnetic_atom": 4.9}]}, "ground_state": {"method": "r²SCAN", "program": "dft", "energy_above_hull_meV_per_atom": 2}, "notes_on_the_results": {"notes": ["By their coarse meshes of k-points, the list's energies can be several meV off.", "Learned potentials relaxed some other structures of this formula and put them higher, and DFT didn't calculate them, so one may still be lower.", "The magnetic order is undecided, since the lowest states are too close to rank with confidence. One of them has no moments, and the values are for another. DFT often gives a metal weak moments that the real one lacks, so this one's may not be real.", "This is the lowest state found from nine collinear starts. The list's distances and energies, per Sc, are from rougher runs with fewer k-points, on the structure relaxed from parallel spins. With the two compared states relaxed and with the full k-points, the best other state lies 1.8 meV per Sc higher."]}}